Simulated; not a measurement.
{"material": "F-43m AlSb(110) on P3₁21 GeO₂(10-11)", "family": "junctions of semiconductors and insulators", "design": {"substrate": "GeO2 P3_121", "film": "AlSb", "fit": 1}, "method": "One abrupt interface between two stoichiometric slabs in vacuum, at 0 K, with the film strained to the substrate. Indices are on the axes of each space group's standard setting. Each crystal was relaxed beforehand in r²SCAN+rVV10 in VASP. The learned potential PET-MAD ranked its faces and endings, and with D3 chose the arrangement, and but for magnetic metals and some other magnets set the film's thinning and inner displacements and each slab's far face, which DFT holds as they are. r²SCAN+rVV10 in our DFT code (PAW, 480 eV, dipole correction) relaxed up to 6 Å on each side of the interface, and the same atoms of each slab alone, for up to three pairs of endings. The values are those of the pair with the highest work of separation less the cost of its two cuts, which is the potential's less what the bare slabs gain in DFT. That pair's bare substrate is then looked up in a table, made once beforehand, of the slabs that this library's calculations relaxed for the same cut of that face. The lowest in the same cell and on the same k-mesh is taken, unless one on another mesh, or in a smaller cell that tiles this one, is clearly lower. Any with more paired anions is passed over. The table's slab is run as it stands, in this cell and on this k-mesh, and here it's 0.40 J/m² lower than the search's own. So the work of separation, the substrate's bare levels and the dipole are that slab's. The bare film is the search's own, and may not be its lowest. The field that carries the joined cell's band edges to the interface is still fitted with the search's own slab. Band edges are those of the unstrained bulk crystals in HSE06, plus any spin–orbit shift, lined up by the atoms' potentials in each slab's middle, and followed to the interface along any field there. The spin–orbit shifts of GeO₂ and AlSb are from r²SCAN in VASP.", "check_against_measurements": {"summary": "The valence offsets were compared with published measurements on 103 pairs, whatever face was measured, and the conduction offsets on 40, many of them derived from measured gaps. They were 0.91 and 0.93 eV off (root mean square). Half of the valence offsets were within 0.38 eV, but 19 missed by over 1 eV, and the worst by 3.9 eV. Sorted afterwards, those with a face that is said to be made neutral by a partly filled plane, or with a warning of a field, did no better than predicting no change, and those with a gap of over 6 eV were about 1.2 eV off. The work and the dipole are unchecked. About a fifth of the library was added after this comparison: most of its magnets, ordered alloys and semimetals, every crystal of over 24 atoms, and those with Pr, Nd or a noble gas.", "properties": {"valence offset": {"bar": "missed, with a mean error in a change of 0.92 eV, against a bar of 0.35 and 1.76 for predicting no change", "least_change_taken_as_resolved": "0.95 eV"}, "conduction offset": {"bar": "missed, with a mean error in a change of 0.70 eV, against a bar of 0.35 and 1.42 for predicting no change", "least_change_taken_as_resolved": "0.95 eV"}}}, "known_limit": "Our DFT code often warns that a k-mesh, which is shifted off Γ, lacks the crystal's symmetry. For 107 bulk crystals with that warning, the HSE06 gaps were within 0.1 eV of VASP's. Its effect on the slabs is untested.", "warnings": ["Nothing tests how far the two crystals would react in time, or whether this interface could be grown. Other faces, endings or oxygen contents can give very different values."], "caution": "Some of these results are doubtful; see the notes after them.", "substrate": {"formula": "GeO2", "space_group": "P3_121", "lattice_lengths_A": [4.927, 4.927, 5.651], "face": "(10-11)", "cells_in_the_ending": 1, "outer_planes_before_relaxing": "O, GeO at 0.9 Å, GeO₂ at 1.3 Å, GeO at 1.8 Å", "on_the_relaxed_bare_face": "each element's outermost atom lies at a depth of 0.0 Å for O and 1.1 Å for Ge", "hse06_gap_eV": 5.43, "r2scan_rvv10_gap_without_spin_orbit_coupling_eV": 4.14, "spin_orbit_coupling_included": true, "bare_ionisation_energy_eV": 9.54, "bare_electron_affinity_eV": 4.1}, "film": {"formula": "AlSb", "space_group": "F-43m", "lattice_lengths_A": [6.165, 6.165, 6.165], "face": "(110)", "cells_in_the_ending": 1, "outer_planes_before_relaxing": "AlSb, AlSb at 2.2 Å", "on_the_relaxed_bare_face": "each element's outermost atom lies at a depth of 0.0 Å for Sb and 0.8 Å for Al", "note": "The lattice lengths are the unstrained crystal's, and the bare levels the strained film's.", "hse06_gap_eV": 1.55, "r2scan_rvv10_gap_without_spin_orbit_coupling_eV": 1.45, "spin_orbit_coupling_included": true, "bare_ionisation_energy_eV": 5.01, "bare_electron_affinity_eV": 3.46}, "fit": "4 cells of AlSb(110) on 3 of GeO₂(10-11), with [1-1-2] along [2-1-1-3], in 104.7 Å² and 250 atoms; the film is strained by −0.5% and −2.1% in the plane and +1.0% along its normal", "values": {"valence_offset_eV": 4.21, "conduction_offset_eV": 0.33, "work_of_separation_J_per_m2": 1.05, "shortest_distance_across_A": 1.74, "interface_dipole_eV": -0.32, "alignment": "staggered (type II), with the lower conduction edge in GeO₂ and the higher valence edge in AlSb"}, "standard_errors": {}, "definitions": {"valence_offset_eV": "The film's valence edge less the substrate's.", "conduction_offset_eV": "The film's conduction edge less the substrate's.", "work_of_separation_J_per_m2": "The energy to part the interface into two relaxed slabs, with the film still strained.", "shortest_distance_across_A": "The shortest distance between an atom of the substrate and one of the film.", "interface_dipole_eV": "How far joining raises the film's levels against the substrate's, from where a common vacuum level puts them."}, "search": ["the learned potential PET-MAD, with D3's dispersion, relaxed 32 placings, and has a work of separation of 1.50 J/m² for this one, against its own bare slabs", "GeO₂ ends, before relaxing and in one cell of its face, in O, GeO at 0.9 Å, GeO₂ at 1.3 Å, GeO at 1.8 Å", "AlSb ends, before relaxing and in one cell of its face, in AlSb, AlSb at 2.2 Å"], "other_endings": [], "bonding": "shortest distance across 1.74 Å (Al–O, the film's atom first); contacts within 1.17 times their covalent radii and 0.7 Å of both atoms' shortest: Al–O 5.7 per nm² at 1.74–1.95 Å, Al–Ge 1.0 per nm² at 2.61 Å, Sb–Ge 1.0 per nm² at 2.82 Å", "structure": {"cell_A": [[2.464, 7.081, 0.0], [-12.319, 7.081, 0.0], [0.0, 0.0, 57.6]], "symbols": "O O Ge O Ge O Ge O O O O Ge O Ge O Ge O O O O Ge O Ge O Ge O O O O Ge O Ge O Ge O O O O Ge O Ge O Ge O O O O Ge O Ge O Ge O O O O Ge O Ge O Ge O O O O Ge O Ge O Ge O O O O Ge O Ge O Ge O O O O Ge O Ge O Ge O O O O Ge O Ge O Ge O O O O Ge O Ge O Ge O O O O Ge O Ge O Ge O O O O Ge O Ge O Ge O O O O Ge O Ge O Ge O O O O Ge O Ge O Ge O O O O Ge O Ge O Ge O O O O Ge O Ge O Ge O O Al Sb Al Sb Al Sb Al Sb Al Sb Al Sb Al Sb Al Sb Al Sb Al Sb Al Sb Al Sb Al Sb Al Sb Al Sb Al Sb Al Sb Al Sb Al Sb Al Sb Al Sb Al Sb Al Sb Al Sb Al Sb Al Sb Al Sb Al Sb Al Sb Al Sb Al Sb Al Sb Al Sb Al Sb Al Sb Al Sb Al Sb Al Sb Al Sb Al Sb Al Sb Al Sb Al Sb Al Sb", "substrate_atoms": 162, "positions_from_the_learned_potential_A": [[-5.87, 9.01, 6.92], [-7.84, 11.11, 7.63], [-3.44, 7.06, 9.02], [-7.54, 5.78, 8.21], [-6.79, 9.74, 8.07], [-10.03, 6.81, 8.76], [-8.39, 12.34, 8.66], [-3.0, 8.7, 9.07], [-5.99, 10.43, 9.55], [-8.42, 11.88, 10.37], [-8.05, 6.72, 10.97], [-6.24, 9.83, 11.15], [-5.39, 8.3, 11.45], [-7.05, 5.28, 11.61], [-7.82, 9.54, 11.83], [-3.77, 8.08, 12.03], [-5.66, 11.13, 12.18], [-8.56, 12.86, 12.96], [-3.63, 7.54, 13.68], [-5.66, 9.28, 14.46], [-8.75, 12.38, 14.64], [-7.95, 10.85, 14.93], [-4.66, 7.95, 15.02], [-7.95, 5.05, 15.12], [-6.29, 10.6, 15.41], [-10.59, 6.62, 15.58], [-3.63, 8.36, 16.37], [-6.1, 10.12, 17.08], [-8.13, 11.85, 17.87], [-3.83, 7.87, 18.04], [-7.95, 6.34, 18.33], [-7.13, 10.52, 18.43], [-5.49, 7.62, 18.52], [-8.75, 13.17, 18.81], [-3.2, 9.2, 18.99], [-6.1, 10.93, 19.78], [-8.56, 12.69, 20.49], [-3.1, 7.36, 21.52], [-6.29, 10.42, 21.44], [-5.42, 8.95, 21.83], [-7.23, 6.02, 21.73], [-7.94, 10.12, 21.94], [-3.77, 8.73, 22.34], [-8.15, 4.69, 22.39], [-8.66, 13.45, 23.16], [-3.64, 8.35, 24.07], [-5.54, 10.27, 25.0], [-8.89, 12.93, 24.8], [-7.81, 11.59, 25.16], [-4.55, 8.91, 25.43], [-7.69, 5.89, 25.83], [-6.37, 11.38, 26.12], [-5.78, 7.52, 25.72], [-3.7, 9.26, 26.89], [-10.79, 9.01, 6.92], [-0.45, 4.03, 7.63], [-8.36, 7.06, 9.02], [-10.0, 12.87, 8.21], [0.6, 2.66, 8.07], [-0.18, 6.81, 8.76], [-1.0, 5.26, 8.66], [-7.93, 8.7, 9.07], [-10.92, 10.43, 9.55], [-1.03, 4.8, 10.37], [1.8, 6.72, 10.97], [-11.16, 9.83, 11.15], [-10.31, 8.3, 11.45], [-9.51, 12.36, 11.61], [-0.42, 2.46, 11.83], [-8.7, 8.08, 12.03], [-10.59, 11.13, 12.18], [-1.17, 5.78, 12.96], [-8.56, 7.54, 13.68], [-10.59, 9.28, 14.46], [-1.36, 5.3, 14.64], [-0.56, 3.77, 14.93], [-9.59, 7.95, 15.02], [-10.41, 12.13, 15.12], [1.1, 3.52, 15.41], [-0.74, 6.62, 15.58], [-8.56, 8.36, 16.37], [-11.02, 10.12, 17.08], [-0.74, 4.77, 17.87], [-8.75, 7.87, 18.04], [1.91, 6.34, 18.33], [0.26, 3.44, 18.43], [-10.41, 7.62, 18.52], [-1.36, 6.09, 18.81], [-8.13, 9.2, 18.99], [1.3, 3.85, 19.78], [-1.17, 5.61, 20.49], [-8.2, 7.32, 21.12], [1.08, 3.34, 21.42], [-10.47, 8.89, 21.71], [-9.65, 13.05, 21.79], [-0.59, 3.11, 21.89], [-8.8, 8.61, 22.12], [-10.61, 11.73, 22.38], [-1.01, 6.25, 23.3], [-8.7, 7.97, 23.75], [-10.59, 9.83, 24.7], [-1.16, 5.79, 24.97], [-0.47, 4.31, 25.59], [-9.71, 8.38, 25.1], [1.84, 5.48, 25.38], [1.25, 3.88, 25.99], [-10.81, 7.2, 25.76], [-8.61, 8.48, 26.46], [-0.94, 9.01, 6.92], [-5.37, 4.03, 7.63], [1.49, 7.06, 9.02], [-2.61, 5.78, 8.21], [-4.32, 2.66, 8.07], [-5.11, 6.81, 8.76], [-5.93, 5.26, 8.66], [-0.54, 1.62, 9.07], [-3.53, 3.35, 9.55], [-5.96, 4.8, 10.37], [-3.12, 6.72, 10.97], [-3.77, 2.75, 11.15], [-0.46, 8.3, 11.45], [-2.12, 5.28, 11.61], [-2.89, 9.54, 11.83], [-1.31, 1.0, 12.03], [-3.2, 4.05, 12.18], [-6.1, 5.78, 12.96], [1.3, 7.54, 13.68], [-3.2, 2.19, 14.46], [-6.29, 5.3, 14.64], [-5.49, 3.77, 14.93], [0.26, 7.95, 15.02], [-3.02, 5.05, 15.12], [-3.83, 3.52, 15.41], [-5.66, 6.62, 15.58], [-1.17, 1.27, 16.37], [-3.63, 3.04, 17.08], [-5.66, 4.77, 17.87], [-1.36, 0.79, 18.04], [-3.02, 6.34, 18.33], [-4.66, 3.44, 18.43], [-0.56, 7.62, 18.52], [-6.29, 6.09, 18.81], [-0.74, 2.12, 18.99], [-3.63, 3.85, 19.78], [-6.1, 5.61, 20.49], [1.66, 7.3, 21.24], [-3.8, 3.39, 21.45], [-3.05, 1.84, 21.79], [-2.09, 5.99, 21.92], [-5.45, 3.16, 21.98], [-1.37, 1.57, 22.15], [-3.14, 4.68, 22.41], [-6.31, 6.63, 23.11], [-1.12, 1.13, 23.84], [-3.14, 2.95, 24.76], [-6.25, 6.03, 24.7], [-5.29, 4.62, 24.79], [-2.03, 1.71, 25.18], [-2.83, 5.74, 25.47], [-3.81, 4.28, 25.81], [-0.48, 7.23, 25.87], [-1.22, 1.76, 26.72], [-9.15, 10.28, 49.87], [-9.35, 12.77, 50.68], [-10.81, 6.45, 48.32], [-8.31, 5.57, 48.17], [-9.54, 10.02, 45.99], [-9.51, 12.68, 46.05], [-10.8, 6.47, 43.82], [-8.31, 5.58, 43.82], [-9.56, 10.01, 41.62], [-9.54, 12.67, 41.62], [-10.8, 6.47, 39.41], [-8.31, 5.58, 39.42], [-9.56, 10.01, 37.21], [-9.54, 12.67, 37.21], [-10.8, 6.47, 35.01], [-8.31, 5.58, 35.01], [-9.62, 9.98, 32.7], [-9.51, 12.65, 32.81], [-11.02, 6.61, 30.54], [-8.27, 5.79, 30.65], [-9.9, 10.51, 28.25], [1.56, 5.85, 29.09], [0.71, 6.74, 49.87], [-1.96, 2.15, 50.68], [-0.95, 2.9, 48.32], [-10.77, 9.11, 48.17], [0.31, 6.48, 45.99], [-2.12, 2.06, 46.05], [-0.94, 2.93, 43.82], [-10.77, 9.12, 43.82], [0.29, 6.47, 41.62], [-2.15, 2.04, 41.62], [-0.94, 2.93, 39.41], [-10.77, 9.12, 39.42], [0.29, 6.47, 37.21], [-2.15, 2.04, 37.21], [-0.94, 2.93, 35.01], [-10.77, 9.12, 35.01], [0.26, 6.4, 32.8], [-2.15, 1.96, 32.9], [-1.23, 2.92, 30.65], [-10.95, 9.22, 30.4], [0.37, 7.53, 27.48], [-3.38, 2.21, 29.09], [-4.22, 3.19, 49.87], [-4.42, 5.69, 50.68], [-3.42, 6.45, 48.32], [-0.92, 5.57, 48.17], [-4.61, 2.94, 45.99], [-4.58, 5.6, 46.05], [-3.41, 6.47, 43.82], [-0.92, 5.58, 43.82], [-4.64, 2.93, 41.62], [-4.61, 5.58, 41.62], [-3.41, 6.47, 39.41], [-0.92, 5.58, 39.42], [-4.64, 2.93, 37.21], [-4.61, 5.58, 37.21], [-3.41, 6.47, 35.01], [-0.92, 5.58, 35.01], [-4.62, 2.85, 32.86], [-4.58, 5.51, 32.8], [-3.72, 6.37, 30.43], [-1.0, 5.55, 30.59], [-5.21, 3.44, 27.68], [-5.99, 5.85, 28.8], [-6.68, 6.74, 49.87], [-6.88, 9.23, 50.68], [-5.88, 9.99, 48.32], [-3.38, 9.11, 48.17], [-7.08, 6.48, 45.99], [-7.04, 9.14, 46.05], [-5.87, 10.01, 43.82], [-3.38, 9.12, 43.82], [-7.1, 6.47, 41.62], [-7.08, 9.12, 41.62], [-5.87, 10.01, 39.41], [-3.38, 9.12, 39.42], [-7.1, 6.47, 37.21], [-7.08, 9.12, 37.21], [-5.87, 10.01, 35.01], [-3.38, 9.12, 35.01], [-7.04, 6.55, 32.87], [-7.04, 9.2, 32.71], [-5.76, 10.25, 30.57], [-3.34, 8.98, 30.68], [-7.25, 7.48, 26.86], [-7.15, 9.98, 28.31]], "relaxed_positions_A": [[-5.87, 9.01, 6.92], [-7.84, 11.11, 7.63], [-3.44, 7.06, 9.02], [-7.54, 5.78, 8.21], [-6.79, 9.74, 8.07], [-10.03, 6.81, 8.76], [-8.39, 12.34, 8.66], [-3.0, 8.7, 9.07], [-5.99, 10.43, 9.55], [-8.42, 11.88, 10.37], [-8.05, 6.72, 10.97], [-6.24, 9.83, 11.15], [-5.39, 8.3, 11.45], [-7.05, 5.28, 11.61], [-7.82, 9.54, 11.83], [-3.77, 8.08, 12.03], [-5.66, 11.13, 12.18], [-8.56, 12.86, 12.96], [-3.63, 7.54, 13.68], [-5.66, 9.28, 14.46], [-8.75, 12.38, 14.64], [-7.95, 10.85, 14.93], [-4.66, 7.95, 15.02], [-7.95, 5.05, 15.12], [-6.29, 10.6, 15.41], [-10.59, 6.62, 15.58], [-3.63, 8.36, 16.37], [-6.1, 10.12, 17.08], [-8.13, 11.85, 17.87], [-3.83, 7.87, 18.04], [-7.95, 6.34, 18.33], [-7.13, 10.52, 18.43], [-5.49, 7.62, 18.52], [-8.75, 13.17, 18.81], [-3.2, 9.2, 18.99], [-6.1, 10.93, 19.78], [-8.56, 12.69, 20.49], [-3.11, 7.35, 21.5], [-6.28, 10.43, 21.46], [-5.42, 8.95, 21.8], [-7.21, 6.04, 21.75], [-7.94, 10.13, 21.92], [-3.77, 8.72, 22.35], [-8.15, 4.71, 22.38], [-8.63, 13.43, 23.16], [-3.62, 8.35, 24.06], [-5.53, 10.26, 24.99], [-8.85, 12.9, 24.82], [-7.78, 11.57, 25.16], [-4.54, 8.91, 25.43], [-7.62, 5.9, 25.79], [-6.33, 11.37, 26.16], [-5.7, 7.51, 25.72], [-3.67, 9.25, 26.88], [-10.79, 9.01, 6.92], [-0.45, 4.03, 7.63], [-8.36, 7.06, 9.02], [-10.0, 12.87, 8.21], [0.6, 2.66, 8.07], [-0.18, 6.81, 8.76], [-1.0, 5.26, 8.66], [-7.93, 8.7, 9.07], [-10.92, 10.43, 9.55], [-1.03, 4.8, 10.37], [1.8, 6.72, 10.97], [-11.16, 9.83, 11.15], [-10.31, 8.3, 11.45], [-9.51, 12.36, 11.61], [-0.42, 2.46, 11.83], [-8.7, 8.08, 12.03], [-10.59, 11.13, 12.18], [-1.17, 5.78, 12.96], [-8.56, 7.54, 13.68], [-10.59, 9.28, 14.46], [-1.36, 5.3, 14.64], [-0.56, 3.77, 14.93], [-9.59, 7.95, 15.02], [-10.41, 12.13, 15.12], [1.1, 3.52, 15.41], [-0.74, 6.62, 15.58], [-8.56, 8.36, 16.37], [-11.02, 10.12, 17.08], [-0.74, 4.77, 17.87], [-8.75, 7.87, 18.04], [1.91, 6.34, 18.33], [0.26, 3.44, 18.43], [-10.41, 7.62, 18.52], [-1.36, 6.09, 18.81], [-8.13, 9.2, 18.99], [1.3, 3.85, 19.78], [-1.17, 5.61, 20.49], [-8.17, 7.33, 21.08], [1.08, 3.34, 21.43], [-10.45, 8.88, 21.65], [-9.63, 13.06, 21.81], [-0.59, 3.1, 21.88], [-8.8, 8.61, 22.1], [-10.62, 11.73, 22.37], [-1.01, 6.26, 23.3], [-8.69, 7.93, 23.7], [-10.53, 9.82, 24.65], [-1.14, 5.76, 25.0], [-0.43, 4.26, 25.53], [-9.67, 8.37, 25.09], [1.86, 5.46, 25.31], [1.29, 3.87, 25.96], [-10.8, 7.21, 25.73], [-8.53, 8.44, 26.38], [-0.94, 9.01, 6.92], [-5.37, 4.03, 7.63], [1.49, 7.06, 9.02], [-2.61, 5.78, 8.21], [-4.32, 2.66, 8.07], [-5.11, 6.81, 8.76], [-5.93, 5.26, 8.66], [-0.54, 1.62, 9.07], [-3.53, 3.35, 9.55], [-5.96, 4.8, 10.37], [-3.12, 6.72, 10.97], [-3.77, 2.75, 11.15], [-0.46, 8.3, 11.45], [-2.12, 5.28, 11.61], [-2.89, 9.54, 11.83], [-1.31, 1.0, 12.03], [-3.2, 4.05, 12.18], [-6.1, 5.78, 12.96], [1.3, 7.54, 13.68], [-3.2, 2.19, 14.46], [-6.29, 5.3, 14.64], [-5.49, 3.77, 14.93], [0.26, 7.95, 15.02], [-3.02, 5.05, 15.12], [-3.83, 3.52, 15.41], [-5.66, 6.62, 15.58], [-1.17, 1.27, 16.37], [-3.63, 3.04, 17.08], [-5.66, 4.77, 17.87], [-1.36, 0.79, 18.04], [-3.02, 6.34, 18.33], [-4.66, 3.44, 18.43], [-0.56, 7.62, 18.52], [-6.29, 6.09, 18.81], [-0.74, 2.12, 18.99], [-3.63, 3.85, 19.78], [-6.1, 5.61, 20.49], [1.68, 7.29, 21.22], [-3.8, 3.38, 21.46], [-3.04, 1.82, 21.74], [-2.09, 5.99, 21.94], [-5.45, 3.15, 21.95], [-1.37, 1.56, 22.15], [-3.13, 4.67, 22.4], [-6.27, 6.64, 23.09], [-1.12, 1.09, 23.83], [-3.12, 2.9, 24.72], [-6.19, 6.03, 24.7], [-5.22, 4.63, 24.68], [-2.01, 1.67, 25.19], [-2.8, 5.68, 25.5], [-3.82, 4.22, 25.77], [-0.44, 7.19, 25.88], [-1.16, 1.73, 26.68], [-9.25, 10.31, 49.82], [-9.45, 12.8, 50.64], [-10.91, 6.48, 48.28], [-8.41, 5.6, 48.12], [-9.64, 10.05, 45.95], [-9.61, 12.71, 46.0], [-10.9, 6.5, 43.77], [-8.41, 5.62, 43.77], [-9.67, 10.04, 41.57], [-9.64, 12.7, 41.57], [-10.9, 6.5, 39.37], [-8.41, 5.62, 39.37], [-9.67, 10.04, 37.17], [-9.64, 12.7, 37.17], [-10.9, 6.5, 34.97], [-8.41, 5.62, 34.97], [-9.71, 10.08, 32.68], [-9.62, 12.75, 32.74], [-10.92, 6.66, 30.49], [-8.27, 5.77, 30.57], [-9.9, 10.56, 28.29], [1.8, 5.9, 29.07], [0.61, 6.77, 49.82], [-2.06, 2.18, 50.64], [-1.06, 2.94, 48.28], [-10.87, 9.14, 48.12], [0.21, 6.51, 45.95], [-2.22, 2.09, 46.0], [-1.04, 2.96, 43.77], [-10.87, 9.16, 43.77], [0.19, 6.5, 41.57], [-2.25, 2.08, 41.57], [-1.04, 2.96, 39.37], [-10.87, 9.16, 39.37], [0.19, 6.5, 37.17], [-2.25, 2.08, 37.17], [-1.04, 2.96, 34.97], [-10.87, 9.16, 34.97], [0.09, 6.4, 32.63], [-2.24, 1.99, 32.84], [-1.27, 3.04, 30.62], [-10.99, 9.29, 30.41], [0.47, 7.5, 27.52], [-3.37, 2.1, 29.12], [-4.32, 3.23, 49.82], [-4.52, 5.72, 50.64], [-3.52, 6.48, 48.28], [-1.02, 5.6, 48.12], [-4.72, 2.97, 45.95], [-4.68, 5.63, 46.0], [-3.51, 6.5, 43.77], [-1.02, 5.62, 43.77], [-4.74, 2.96, 41.57], [-4.71, 5.62, 41.57], [-3.51, 6.5, 39.37], [-1.02, 5.62, 39.37], [-4.74, 2.96, 37.17], [-4.71, 5.62, 37.17], [-3.51, 6.5, 34.97], [-1.02, 5.62, 34.97], [-4.71, 2.89, 32.81], [-4.75, 5.54, 32.83], [-3.81, 6.3, 30.49], [-1.17, 5.66, 30.3], [-5.15, 3.37, 27.72], [-5.97, 5.8, 28.79], [-6.78, 6.77, 49.82], [-6.99, 9.26, 50.64], [-5.98, 10.02, 48.28], [-3.48, 9.14, 48.12], [-7.18, 6.51, 45.95], [-7.15, 9.17, 46.0], [-5.97, 10.04, 43.77], [-3.48, 9.16, 43.77], [-7.2, 6.5, 41.57], [-7.18, 9.16, 41.57], [-5.97, 10.04, 39.37], [-3.48, 9.16, 39.37], [-7.2, 6.5, 37.17], [-7.18, 9.16, 37.17], [-5.97, 10.04, 34.97], [-3.48, 9.16, 34.97], [-7.16, 6.57, 32.84], [-7.17, 9.22, 32.72], [-5.84, 10.21, 30.6], [-3.45, 8.94, 30.67], [-7.18, 7.46, 26.88], [-7.22, 9.86, 28.36]], "largest_force_eV_per_A": 0.048}, "notes_on_the_results": {"warnings": ["Alone, the slab of GeO₂ has states deep in its gap, as a face that isn't fully reconstructed does. Its bare levels, the dipole and the work may therefore be far from a real surface's, and so may the line-up where the crystals hardly bond.", "The joined cell has next to no gap in r²SCAN, so the offsets depend on how the states there are filled.", "The joined cell has rearranged, moving an atom of Al in AlSb by 1.8 Å, and another search could end elsewhere.", "Alone, the slab of GeO₂ has rearranged, moving an atom of O by 2.0 Å. Its bare levels are that slab's, and the work is measured against it.", "The method joins the film to the table's slab again only where under 0.5 J/m² of work is left, so this joined cell is the search's own, and may not be the lowest. A lower one would have a higher work, and could have another line-up and dipole.", "The comparison with measurements had each search's own bare slabs and joined cell, so it doesn't test a work that is found this way."]}, "run_times": ["structure search with the learned potential PET-MAD and D3 (250 atoms): 582 s on 16 vCPUs (AMD EPYC).", "r²SCAN+rVV10 potentials and edges of a bulk crystal in our DFT code, 2 runs (2 to 9 atoms): 4 to 8 s each on 16 vCPUs (AMD EPYC).", "HSE06 band edges of a bulk crystal in our DFT code, 2 runs (2 to 9 atoms): 9 to 15 s each on 16 vCPUs (AMD EPYC).", "r²SCAN+rVV10 relaxation of a slab in our DFT code, 3 runs (88 to 250 atoms): 70 to 1,530 s each on 16 vCPUs (Intel Xeon).", "r²SCAN+rVV10 single point of a slab in our DFT code, 3 runs (88 to 250 atoms): 122 to 590 s each on 16 vCPUs (Intel Xeon).", "r²SCAN+rVV10 single point of the table's slab in our DFT code (162 atoms): 228 s on 16 vCPUs (Intel Xeon).", "HSE06 band edges of GeO₂, at listed points and over the zone, in our DFT code (9 atoms): 12 s on 16 vCPUs (Intel Xeon).", "HSE06 band edges of AlSb, at listed points and over the zone, in our DFT code (2 atoms): 10 s on 16 vCPUs (AMD EPYC)."]}